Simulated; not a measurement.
{"formula": "Y5Pd4Ge6", "space_group": "Immm", "property": "plasma frequency and Fermi velocity", "method": {"name": "r²SCAN", "program": "The DFT code and BoltzTraP2 26.3.1", "known_error": "In our tests on 28 metals, its plasma frequencies missed the measured ones by 13% in the median and were mostly too high, most of all in the magnets Fe and FeSn, at 1.7 and 2.6 times the measured."}, "notes": ["BoltzTraP2 interpolated the bands from 901 irreducible k-points. The sums over the Fermi surface are at 300 K, without spin–orbit coupling. The plasma frequency is Drude's, unscreened. All electrons are taken to have one mean free path λ, which isn't calculated. Correlations that make electrons heavier are left out."], "values": {"plasma_frequency_eV": 2.19, "rms_fermi_velocity_1e5_m_per_s": 3.71, "resistivity_times_mean_free_path_1e-16_ohm_m2": 43.5, "lowest_plasma_frequency_eV": 1.57, "highest_plasma_frequency_eV": 3.0, "resistivity_times_mean_free_path_along_best_axis_1e-16_ohm_m2": 26.8, "resistivity_times_mean_free_path_along_worst_axis_1e-16_ohm_m2": 69.0}, "structure": {"cell": {"a": 4.223, "b": 9.933, "c": 14.096}, "sites": [["Y", "2a", 0, 0, 0], ["Y", "4h", 0, 0.1758, 0.5], ["Y", "4i", 0, 0, 0.2728], ["Pd", "8l", 0, 0.2667, 0.1682], ["Ge", "4j", 0.5, 0, 0.4109], ["Ge", "8l", 0, 0.3729, 0.3508]], "relaxed_in": "r²SCAN", "starting_structure": "a guess, made by putting other elements into another crystal's structure, and relaxing or resizing it with learned potentials"}, "ground_state": {"method": "r²SCAN", "program": "dft", "energy_above_hull_meV_per_atom": 0, "magnetic_order": "none"}, "notes_on_the_results": {"notes": ["The plasma frequency is 3.00 eV along a, 1.73 along b and 1.57 along c, with a root mean square of 2.19. On their own k-mesh, these sums have 0.26 states per eV and atom at the Fermi level.", "The resistivity times λ is 26.8 × 10⁻¹⁶ Ω m² along a, 58.0 along b and 69.0 along c, with a harmonic mean of 43.5."]}, "run_times": {"this_property": ["r²SCAN single point with band energies, 7 runs (15 atoms, 160 k-points): from 17 s (bands at 54 k-points) to 55 s (bands at 901 k-points) on 16 vCPUs (AMD EPYC), summing to 4.0 min.", "BoltzTraP2, band interpolation and Boltzmann transport, 4 runs (15 atoms, 7 bands): from 2 s (135 irreducible k-points) to 6 s (901 irreducible k-points) on 4 vCPUs (AMD EPYC), summing to 14 s.", "Together these used 64 vCPU-minutes."]}}